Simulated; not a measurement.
{"series": "The size of an interstitial F in crystals with a gap, at the charge -1", "what_changes": "the host", "about": "These values are gathered from the members' own records, and the series may have further members that aren't given here. A pair of members is compared in the methods that have both. The methods disagree on it if two put it in opposite orders, each by more than any stated margin, and it's otherwise too close to tell if one is within that margin. Signs are counted likewise. A percentage is null where the mean size is within the margin. Agreement between methods doesn't show that they're right.", "quantities": [{"quantity": "the relaxation volume with the Fermi level tied to the valence band's edge, in Å³", "methods_and_checks": ["Plane-wave PAW DFT, from supercells' stresses, with each method on its own lattice. Against measurements, and as a share of their mean size, HSE06 missed the volumes of 12 dopants in Si, Ge, GaAs and diamond by 20% on average, the pressure shifts of 16 levels in Si, Ge, GaAs and InP by 19%, and the traceless dipoles of 6 defects in Si and diamond by 26%, with every clear sign right. Most of those levels' shifts are largely the band's own. No other host was checked, and so no oxide or nitride."], "members": [{"member": "4H-SiC", "HSE06": 8.8, "DD-r²SCAN": 8.9, "r²SCAN": 9.0}, {"member": "SiGe ordered as zinc blende", "HSE06": 6.1, "DD-r²SCAN": 6.3, "r²SCAN": 6.4}, {"member": "bixbyite In2O3", "HSE06": 6.8, "DD-r²SCAN": 6.4, "r²SCAN": 6.4, "HSEsol": 6.3}, {"member": "crystalline InGaZnO4 with Ga and Zn ordered", "HSE06": 6.4, "DD-r²SCAN": 5.9, "r²SCAN": 5.8}, {"member": "fluorite-type CaF2", "HSE06": 9.3, "DD-r²SCAN": 8.1, "r²SCAN": 8.5}, {"member": "germanium", "note": "This volume may depend on the supercell."}, {"member": "monoclinic HfO2", "HSE06": 3.0, "DD-r²SCAN": 4.1, "r²SCAN": 4.2}, {"member": "monoclinic ZrO2", "HSE06": 2.0, "DD-r²SCAN": 3.5, "r²SCAN": 3.8}, {"member": "silicon", "HSE06": 5.5, "DD-r²SCAN": 5.7, "r²SCAN": 5.7}, {"member": "wurtzite GaN", "HSE06": 8.4, "DD-r²SCAN": 8.2, "r²SCAN": 8.3}, {"member": "α-quartz", "note": "This volume may depend on the supercell."}]}]}